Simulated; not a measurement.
{"material": "P2₁/m Bi₂In₄S₉(101) on R-3m RbDyS₂(0001)", "family": "junctions of semiconductors and insulators", "design": {"substrate": "RbDyS2", "film": "Bi2In4S9", "fit": 1}, "method": "One abrupt interface between two stoichiometric slabs in vacuum, at 0 K, with the film strained to the substrate. Indices are on the axes of each space group's standard setting. Each crystal was relaxed beforehand in r²SCAN+rVV10 in VASP. The learned potential PET-MAD ranked its faces and endings, and with D3 chose the arrangement, and but for magnetic metals and some other magnets set the film's thinning and inner displacements and each slab's far face, which DFT holds as they are. r²SCAN+rVV10 in our DFT code (PAW, 480 eV, dipole correction) relaxed up to 6 Å on each side of the interface, and the same atoms of each slab alone, for up to three pairs of endings. The values are those of the pair with the highest work of separation less the cost of its two cuts, which is the potential's less what the bare slabs gain in DFT. Band edges are those of the unstrained bulk crystals in HSE06, plus any spin–orbit shift from r²SCAN in VASP, lined up by the atoms' potentials in each slab's middle, and followed to the interface along any field there.", "check_against_measurements": {"summary": "The valence offsets were compared with published measurements on 103 pairs, whatever face was measured, and the conduction offsets on 40, many of them derived from measured gaps. They were 0.91 and 0.93 eV off (root mean square). Half of the valence offsets were within 0.38 eV, but 19 missed by over 1 eV, and the worst by 3.9 eV. Sorted afterwards, those with a face that is said to be made neutral by a partly filled plane, or with a warning of a field, did no better than predicting no change, and those with a gap of over 6 eV were about 1.2 eV off. The work and the dipole are unchecked. About a fifth of the library was added after this comparison: most of its magnets, ordered alloys and semimetals, every crystal of over 24 atoms, and those with Pr, Nd or a noble gas.", "properties": {"valence offset": {"bar": "missed, with a mean error in a change of 0.92 eV, against a bar of 0.35 and 1.76 for predicting no change", "least_change_taken_as_resolved": "0.95 eV"}, "conduction offset": {"bar": "missed, with a mean error in a change of 0.70 eV, against a bar of 0.35 and 1.42 for predicting no change", "least_change_taken_as_resolved": "0.95 eV"}}}, "warnings": ["The 4f electrons of Dy are held in the core, as for a trivalent atom, by pslibrary's PAW files with an added f projector that was set by agreement with VASP.", "Only those faces of Bi₂In₄S₉ that have small cells were tried, so it may have one of lower energy.", "Nothing tests how far the two crystals would react in time, or whether this interface could be grown. Other faces, endings or oxygen contents can give very different values."], "caution": "Some of these results are doubtful; see the notes after them.", "substrate": {"formula": "RbDyS2", "space_group": "R-3m", "lattice_lengths_A": [4.041, 4.041, 22.827], "face": "(0001)", "cells_in_the_ending": 2, "outer_planes_before_relaxing": "Rb, S₂ at 2.3 Å", "on_the_relaxed_bare_face": "each element's outermost atom lies at a depth of 0.0 Å for Rb, 2.0 Å for S and 3.5 Å for Dy", "hse06_gap_eV": 3.14, "r2scan_rvv10_gap_without_spin_orbit_coupling_eV": 2.6, "spin_orbit_coupling_included": true, "bare_ionisation_energy_eV": 2.13, "bare_electron_affinity_eV": -1.01}, "film": {"formula": "Bi2In4S9", "space_group": "P2_1/m", "lattice_lengths_A": [11.127, 3.925, 16.244], "face": "(101)", "cells_in_the_ending": 1, "outer_planes_before_relaxing": "Bi, S at 1.3 Å, S₃ at 1.9 Å, InS at 2.1 Å", "on_the_relaxed_bare_face": "each element's outermost atom lies at a depth of 0.0 Å for Bi, 1.1 Å for S and 2.3 Å for In", "note": "The lattice lengths are the unstrained crystal's, and the bare levels the strained film's.", "hse06_gap_eV": 2.3, "r2scan_rvv10_gap_without_spin_orbit_coupling_eV": 2.06, "spin_orbit_coupling_included": true, "bare_ionisation_energy_eV": 5.71, "bare_electron_affinity_eV": 3.41}, "fit": "1 cell of Bi₂In₄S₉(101) on 6 of RbDyS₂(0001), with [010] along [11-20], in 84.9 Å² and 162 atoms; the film is strained by +3.1% and +3.0% in the plane and −2.5% along its normal", "values": {"valence_offset_eV": -0.94, "conduction_offset_eV": -1.78, "work_of_separation_J_per_m2": 0.8, "shortest_distance_across_A": 2.85, "interface_dipole_eV": 2.64, "alignment": "staggered (type II), with the lower conduction edge in Bi₂In₄S₉ and the higher valence edge in RbDyS₂"}, "standard_errors": {}, "definitions": {"valence_offset_eV": "The film's valence edge less the substrate's.", "conduction_offset_eV": "The film's conduction edge less the substrate's.", "work_of_separation_J_per_m2": "The energy to part the interface into two relaxed slabs, with the film still strained.", "shortest_distance_across_A": "The shortest distance between an atom of the substrate and one of the film.", "interface_dipole_eV": "How far joining raises the film's levels against the substrate's, from where a common vacuum level puts them."}, "search": ["the learned potential PET-MAD, with D3's dispersion, relaxed 32 placings, and has a work of separation of 0.84 J/m² for this one", "RbDyS₂(0001) is made neutral by a partly filled outer plane, and ends, before relaxing and in 2 cells of its face, in Rb, S₂ at 2.3 Å", "Bi₂In₄S₉ ends, before relaxing and in one cell of its face, in Bi, S at 1.3 Å, S₃ at 1.9 Å, InS at 2.1 Å", "the potential has no spin, and was given Y in place of Dy"], "other_endings": [], "bonding": "shortest distance across 2.85 Å (Bi–S, the film's atom first); contacts within 1.17 times their covalent radii and 0.7 Å of both atoms' shortest: Bi–S 1.2 per nm² at 2.85 Å, S–Rb 11.8 per nm² at 3.32–3.80 Å, Bi–Rb 1.2 per nm² at 3.60 Å, In–Rb 2.4 per nm² at 3.96 Å", "structure": {"cell_A": [[-2.021, 3.5, 0.0], [-18.186, -10.5, 0.0], [0.0, 0.0, 64.0]], "symbols": "Rb S S Dy Dy S S Rb Rb S S Dy Dy S S Rb Rb S S Dy Dy S S Rb Rb S S Dy Dy S S Rb Rb S S Dy Dy S S Rb Rb S S Dy Dy S S Rb Rb S S Dy Dy S S Rb Rb S S Dy Dy S S Rb Rb S S Dy Dy S S Rb Bi S S S S S In Bi In In S In S S S S S S In S In In Bi In S S S S S Bi Bi S S S S S In Bi In In S In S S S S S S In S In In Bi In S S S S S Bi Bi S S S S S In Bi In In S In S S S S S S In S In In Bi In S S S S S Bi", "substrate_atoms": 72, "positions_from_the_learned_potential_A": [[-4.07, -0.02, 7.3], [-6.06, -1.16, 9.38], [-2.03, -1.17, 9.35], [-2.01, 1.17, 10.81], [-4.06, -2.34, 10.86], [-4.03, 0.01, 12.32], [-6.08, -3.51, 12.32], [-4.04, 2.33, 14.63], [-6.06, -1.17, 14.63], [-6.06, 1.17, 16.96], [-2.02, 1.17, 16.96], [-2.02, 3.5, 18.44], [-4.04, -0.0, 18.44], [-4.04, 2.33, 19.91], [-6.06, -1.17, 19.91], [-2.02, 1.17, 22.24], [-6.06, 1.17, 22.24], [-3.99, 0.03, 24.69], [-0.06, -0.03, 24.59], [-6.07, -1.17, 26.19], [-4.08, 2.31, 26.2], [-1.92, 1.23, 27.74], [-4.01, -2.31, 27.66], [-4.43, -0.22, 30.33], [-10.13, -3.51, 7.3], [-12.12, -4.66, 9.38], [-8.09, -4.67, 9.35], [-8.07, -2.33, 10.81], [-10.13, -5.84, 10.86], [-10.09, -3.49, 12.32], [-12.14, -7.01, 12.32], [-10.1, -1.17, 14.63], [-12.12, -4.67, 14.63], [-12.12, -2.33, 16.96], [-8.08, -2.33, 16.96], [-8.08, -0.0, 18.44], [-10.1, -3.5, 18.44], [-10.1, -1.17, 19.91], [-12.12, -4.67, 19.91], [-8.08, -2.33, 22.24], [-12.12, -2.33, 22.24], [-10.11, -3.5, 24.45], [-5.98, -3.45, 24.57], [-12.12, -4.67, 25.96], [-10.07, -1.15, 25.97], [-8.12, -2.35, 27.43], [-10.13, -5.85, 27.35], [-10.19, -3.54, 29.51], [-16.19, -7.01, 7.3], [-18.18, -8.16, 9.38], [-14.16, -8.17, 9.35], [-14.13, -5.83, 10.81], [-16.19, -9.34, 10.86], [-16.15, -6.99, 12.32], [-0.02, -0.01, 12.32], [-16.17, -4.67, 14.63], [-18.19, -8.17, 14.63], [-18.19, -5.83, 16.96], [-14.14, -5.83, 16.96], [-14.14, -3.5, 18.44], [-16.17, -7.0, 18.44], [-16.17, -4.67, 19.91], [-18.19, -8.17, 19.91], [-14.14, -5.83, 22.24], [-18.19, -5.83, 22.24], [-16.23, -7.03, 24.46], [-12.14, -7.01, 24.44], [-18.2, -8.17, 26.0], [-14.13, -8.16, 25.9], [-14.19, -5.86, 27.34], [-16.17, -9.33, 27.43], [-16.19, -4.68, 29.62], [-4.43, -0.24, 56.7], [-6.51, 0.9, 55.59], [-16.22, -4.71, 55.19], [-10.27, -1.27, 55.07], [-2.82, 0.68, 55.05], [-12.07, -4.64, 55.0], [-14.14, -5.84, 54.42], [-8.09, -2.34, 53.8], [-12.16, -2.36, 53.81], [-4.74, 1.92, 53.47], [-17.75, -7.93, 53.61], [-17.48, -5.44, 52.95], [-4.92, -0.52, 52.69], [-9.78, -3.33, 52.19], [-14.95, -6.31, 52.12], [-3.07, 2.88, 51.87], [-8.25, -0.11, 51.88], [-13.08, -2.9, 51.56], [-18.7, -8.48, 51.32], [-18.4, -5.97, 50.58], [-13.16, -5.27, 50.6], [-5.87, -1.04, 50.43], [-10.01, -1.12, 50.31], [-3.82, 2.45, 49.44], [-3.95, -2.26, 49.24], [-13.34, -7.69, 49.24], [-7.77, -2.17, 49.08], [-1.6, 1.39, 48.92], [-11.78, -4.5, 48.54], [-16.24, -7.01, 48.3], [-13.86, -3.38, 47.24], [-16.3, -9.39, 47.0], [-8.3, -4.78, 46.61], [-2.13, -1.22, 46.44], [-14.75, -6.2, 46.29], [-5.96, -1.13, 46.3], [-8.1, -2.34, 46.09], [-1.91, 1.23, 45.22], [-6.05, 1.15, 45.1], [-16.94, -5.12, 44.93], [-11.71, -4.42, 44.95], [-9.32, -5.37, 44.21], [-17.07, -7.52, 44.03], [-3.68, 0.21, 43.66], [-8.84, -2.77, 43.65], [-15.25, -4.14, 43.25], [-2.22, 3.38, 43.25], [-7.02, 0.61, 42.87], [-12.74, -5.04, 42.69], [-12.37, -2.5, 41.95], [-7.14, -1.8, 41.97], [-18.04, -8.06, 41.8], [-3.99, 2.36, 41.68], [-15.98, -4.57, 40.81], [-16.11, -9.28, 40.61], [-7.31, -4.21, 40.61], [-1.75, 1.31, 40.46], [-13.77, -5.63, 40.29], [-5.76, -1.02, 39.91], [-10.22, -3.53, 39.67], [-7.84, 0.09, 38.61], [-10.28, -5.91, 38.37], [-2.28, -1.31, 37.98], [-14.3, -8.25, 37.82], [-8.73, -2.72, 37.66], [-18.12, -8.15, 37.67], [-2.08, 1.14, 37.46], [-14.08, -5.79, 36.6], [-18.22, -5.87, 36.48], [-10.92, -1.64, 36.3], [-5.69, -0.94, 36.32], [-3.26, -1.88, 35.54], [-10.86, -3.94, 35.19], [-15.83, -6.8, 35.02], [-2.77, 0.74, 34.98], [-7.07, -4.07, 34.85], [-12.3, -7.1, 34.67], [-19.09, -6.36, 34.14], [-6.61, -1.47, 34.03], [-4.34, -2.5, 33.22], [-1.1, 1.7, 33.12], [-12.1, -4.64, 33.17], [-14.15, -8.17, 33.24], [-7.98, -4.6, 32.65], [-10.05, -5.8, 31.98], [-1.11, -0.64, 31.79], [-13.94, -5.71, 31.86], [-7.97, -2.26, 31.76], [-17.69, -7.88, 30.95], [-17.82, -10.28, 29.69]], "relaxed_positions_A": [[-4.07, -0.02, 7.3], [-6.06, -1.16, 9.38], [-2.03, -1.17, 9.35], [-2.01, 1.17, 10.81], [-4.06, -2.34, 10.86], [-4.03, 0.01, 12.32], [-6.08, -3.51, 12.32], [-4.04, 2.33, 14.63], [-6.06, -1.17, 14.63], [-6.06, 1.17, 16.96], [-2.02, 1.17, 16.96], [-2.02, 3.5, 18.44], [-4.04, 0.0, 18.44], [-4.04, 2.33, 19.91], [-6.06, -1.17, 19.91], [-2.02, 1.17, 22.24], [-6.06, 1.17, 22.24], [-3.97, 0.04, 24.74], [-0.06, -0.03, 24.65], [-6.08, -1.18, 26.21], [-4.08, 2.31, 26.22], [-1.9, 1.24, 27.81], [-4.01, -2.31, 27.68], [-4.34, -0.17, 30.28], [-10.13, -3.51, 7.3], [-12.12, -4.66, 9.38], [-8.09, -4.67, 9.35], [-8.07, -2.33, 10.81], [-10.13, -5.84, 10.86], [-10.09, -3.49, 12.32], [-12.14, -7.01, 12.32], [-10.1, -1.17, 14.63], [-12.12, -4.67, 14.63], [-12.12, -2.33, 16.96], [-8.08, -2.33, 16.96], [-8.08, 0.0, 18.44], [-10.1, -3.5, 18.44], [-10.1, -1.17, 19.91], [-12.12, -4.67, 19.91], [-8.08, -2.33, 22.24], [-12.12, -2.33, 22.24], [-10.1, -3.5, 24.49], [-5.97, -3.45, 24.61], [-12.12, -4.66, 25.97], [-10.07, -1.15, 25.99], [-8.13, -2.36, 27.46], [-10.14, -5.85, 27.38], [-10.2, -3.55, 29.51], [-16.19, -7.01, 7.3], [-18.18, -8.16, 9.38], [-14.16, -8.17, 9.35], [-14.13, -5.83, 10.81], [-16.19, -9.34, 10.86], [-16.15, -6.99, 12.32], [-0.02, -0.01, 12.32], [-16.17, -4.67, 14.63], [-18.19, -8.17, 14.63], [-18.19, -5.83, 16.96], [-14.14, -5.83, 16.96], [-14.14, -3.5, 18.44], [-16.17, -7.0, 18.44], [-16.17, -4.67, 19.91], [-18.19, -8.17, 19.91], [-14.14, -5.83, 22.24], [-18.19, -5.83, 22.24], [-16.23, -7.03, 24.51], [-12.14, -7.01, 24.47], [-18.19, -8.17, 26.02], [-14.1, -8.14, 25.9], [-14.18, -5.85, 27.36], [-16.17, -9.33, 27.47], [-16.15, -4.66, 29.61], [-4.45, -0.25, 56.69], [-6.52, 0.89, 55.58], [-16.24, -4.72, 55.18], [-10.28, -1.28, 55.06], [-2.84, 0.67, 55.04], [-12.09, -4.66, 54.99], [-14.16, -5.85, 54.4], [-8.11, -2.35, 53.79], [-12.18, -2.38, 53.8], [-4.75, 1.91, 53.46], [-17.77, -7.94, 53.6], [-17.5, -5.45, 52.93], [-4.94, -0.53, 52.68], [-9.8, -3.34, 52.18], [-14.97, -6.32, 52.1], [-3.08, 2.87, 51.86], [-8.26, -0.12, 51.87], [-13.1, -2.91, 51.55], [-18.72, -8.49, 51.31], [-18.41, -5.98, 50.57], [-13.18, -5.28, 50.59], [-5.89, -1.05, 50.42], [-10.03, -1.13, 50.3], [-3.83, 2.44, 49.43], [-3.96, -2.27, 49.22], [-13.35, -7.7, 49.23], [-7.79, -2.18, 49.07], [-1.62, 1.38, 48.91], [-11.8, -4.51, 48.52], [-16.26, -7.02, 48.28], [-13.88, -3.39, 47.22], [-16.32, -9.4, 46.99], [-8.31, -4.79, 46.6], [-2.15, -1.24, 46.43], [-14.77, -6.21, 46.28], [-5.97, -1.14, 46.29], [-8.12, -2.35, 46.08], [-1.93, 1.22, 45.21], [-6.07, 1.14, 45.09], [-16.96, -5.13, 44.92], [-11.73, -4.43, 44.94], [-9.34, -5.38, 44.19], [-17.08, -7.53, 44.02], [-3.7, 0.2, 43.65], [-8.85, -2.78, 43.64], [-15.27, -4.15, 43.24], [-2.23, 3.37, 43.24], [-7.04, 0.6, 42.86], [-12.76, -5.05, 42.68], [-12.39, -2.51, 41.94], [-7.16, -1.81, 41.96], [-18.05, -8.07, 41.79], [-4.0, 2.35, 41.67], [-16.0, -4.58, 40.8], [-16.13, -9.3, 40.6], [-7.33, -4.22, 40.6], [-1.76, 1.3, 40.44], [-13.78, -5.64, 40.28], [-5.78, -1.03, 39.9], [-10.23, -3.54, 39.66], [-7.86, 0.08, 38.6], [-10.3, -5.93, 38.36], [-2.29, -1.32, 37.97], [-14.31, -8.26, 37.8], [-8.75, -2.73, 37.65], [-18.14, -8.16, 37.66], [-2.1, 1.13, 37.45], [-14.09, -5.8, 36.58], [-18.23, -5.89, 36.46], [-10.94, -1.65, 36.29], [-5.7, -0.95, 36.31], [-3.25, -1.87, 35.5], [-10.96, -3.99, 35.27], [-15.84, -6.81, 35.03], [-2.77, 0.74, 34.97], [-7.1, -4.1, 34.83], [-12.34, -7.12, 34.67], [-19.1, -6.36, 34.15], [-6.61, -1.47, 34.01], [-4.35, -2.5, 33.22], [-1.08, 1.71, 33.02], [-12.1, -4.65, 33.18], [-14.19, -8.2, 33.22], [-7.98, -4.6, 32.61], [-10.07, -5.81, 32.0], [-1.11, -0.64, 31.8], [-13.95, -5.72, 31.87], [-7.96, -2.25, 31.74], [-17.67, -7.87, 30.96], [-17.79, -10.27, 29.62]], "largest_force_eV_per_A": 0.042}, "notes_on_the_results": {"known_limit": "Where our DFT code holds a lanthanide's 4f shell in the core, it uses pslibrary's PAW files with an added f projector. That projector was set by agreement with VASP, so a repeat in VASP isn't wholly independent. Bi₂In₄S₉'s gap here, which adds spin–orbit shifts from r²SCAN in VASP to HSE06's edges at a set of k-points, is probably wider than HSE06's own. ", "warnings": ["RbDyS₂'s bare levels, and so the dipole, are those of its partly filled plane, and may be far from a real surface's. So may the line-up, where the crystals hardly bond.", "The slab of Bi₂In₄S₉ carries a field, by which its levels are put 0.14 eV lower at the interface than in its middle. The values are less sure for that.", "Alone, the slab of Bi₂In₄S₉ has states deep in its gap, as a face that isn't fully reconstructed does. Its bare levels, the dipole and the work may therefore be far from a real surface's, and so may the line-up where the crystals hardly bond.", "The joined cell has rearranged, moving an atom of Rb in RbDyS₂ by 2.4 Å, and another search could end elsewhere."]}, "run_times": ["structure search with the learned potential PET-MAD and D3 (162 atoms): 239 s on 16 vCPUs (Intel Xeon).", "r²SCAN+rVV10 potentials and edges of a bulk crystal in our DFT code, 2 runs (4 to 30 atoms): 4 to 28 s each on 16 vCPUs (AMD EPYC).", "HSE06 band edges of a bulk crystal in our DFT code (4 atoms): 16 s on 16 vCPUs (AMD EPYC).", "HSE06 band edges of a bulk crystal in our DFT code (30 atoms): 12 s on 60 vCPUs (AMD EPYC).", "r²SCAN+rVV10 relaxation of a slab in our DFT code, 3 runs (72 to 162 atoms): 133 to 1,164 s each on 16 vCPUs (Intel Xeon).", "r²SCAN+rVV10 single point of a slab in our DFT code (162 atoms): 272 s on 60 vCPUs (Intel Xeon).", "r²SCAN+rVV10 single point of a slab in our DFT code, 2 runs (72 to 90 atoms): 100 to 121 s each on 16 vCPUs (Intel Xeon)."]}